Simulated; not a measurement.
{"property": "cleavage with guests", "host": "RuAl", "host_structure": "B2", "plane": "(1 1 0)", "guest": "Si on Ru sites", "coverage": "1.99 per nm², which is 1 in 4 of the plane's own cells", "series": ["The cleavage of B2 RuAl on (1 1 0), with guests on Ru sites, 1 in 4 cells", "The cleavage of B2 RuAl on (1 1 0), with Si on Ru sites"], "definition": "The guests lie in an ordered sheet at the cut. The work of separation is the energy to part the crystal at a cut, per unit area, and so is the sum of the two new faces' energies. The rigid one moves the two sides apart with no atom relaxed, and the traction is its slope with the opening. The relaxed work's change for each guest is the guest's energy on the new face less that in the crystal, which is the segregation energy in Rice and Wang's theory of embrittlement. A negative one weakens the crystal. The number of guests is fixed, as in a fast fracture, and every cell is neutral. The relaxed work takes them from their lowest form in the crystal to their lowest on a face, and the rigid one parts the crystal as it has relaxed around them. The rigid values are those of one cut. The cut one layer further along, or one that leaves the guests on the other half, can be weaker. Other defects of the same atoms in the crystal, such as an interstitial guest beside a vacancy, weren't searched, and may be lower. The z axis is the plane's normal, so a slab's upper face is (1 1 0).", "method": "r²SCAN in VASP 6.6.1 (a patched build), on 56 sites that are 14.8 Å thick, in a cell of 7.30 × 7.30 Å at 71°, with about 12.5 Å of vacuum once they're apart. The learned potential PET-MAD ranked the plane's cuts, of which r²SCAN's lowest was taken, and searched the clean faces for a reconstruction in this cell. It then relaxed the guest from the faces' outermost Ru sites, and from each sort of Ru site in the crystal, in 22 relaxations. r²SCAN relaxed the lowest forms, and every value and structure here is DFT's. In the crystal the plane's lattice and the cell's lean were held, and its height relaxed on the coarser mesh, so the traction at no opening isn't quite zero. The guest was given no moment of its own in its relaxations. In the guest's relaxations, the host's own atoms were given moments only on a face whose clean form has some. Proposed forms in which a layer peels off were left out, since in a metastable crystal they begin another phase. So were clean faces on which the search's heat or hard shakes had put an atom on another element's site, or sunk one metal below another, which takes diffusion. The slab's middle, with 8 of its atoms, was held as in the crystal. The rest was relaxed on 12 k-points, and the energy is on 32 k-points, with Methfessel–Paxton smearing of 0.2 eV and, where its faces differ, a dipole correction. A relaxation had that only if the slab has a gap and its two vacuum levels differ by over 1 eV. The closed cell has the same points in the plane, and its cut was opened by lengthening its third vector, with fewer points along that as it opens, which can move the curve's tail by up to 3% of the work. All values are from plane waves to 600 eV and the PAW datasets Ru_sv_GW, Al and Si. Stresses were corrected for the basis's Pulay stress. Moments, parallel on each face, were tried on any d elements among the atoms that lose bonds. A magnetic state is given if it's over 4 meV lower, so where moments are just setting in, a traction can be too high by a few per cent of the peak. PBEsol, RPBE and r²SCAN+rVV10 repeated the key energies, and the traction at r²SCAN's peak, as single points on its structures, strained to their own lattices, but for r²SCAN+rVV10, which is on r²SCAN's. The other functionals had the starting moments of r²SCAN's magnetic states, and tried no others. Bader's charges are from critic2. Neighbours are listed out to 3.15 Å, or to 1.22 times the nearest one's distance if that is more, and gaps are those on the k-mesh. There is no spin–orbit coupling, zero-point motion or temperature.", "known_errors": "Values of this sort haven't been checked against measurements. In a few tests, a finer k-mesh, a thicker slab or single points in a second code, our DFT code, moved a guest's change in the relaxed work by about 0.01 eV, or under 1% of its cell's work. A harder search of 9 random cases moved none by over 0.01 eV. Those forms are included, but a face, or a guest on a site, may have a lower one too. The changes in the rigid work and the traction depend far more on the guest's form, and on how it lies to the cut: with N in AlN, two equally low forms give the first as 0.0 and −1.0 eV. ", "doubts": ["Some of these results are doubtful; see the notes after them."], "change_in_the_relaxed_work_eV_per_guest": {"r2SCAN": -1.39, "PBEsol": -1.48, "RPBE": -1.31, "r2SCAN+rVV10": -1.45}, "agreement_on_that_change": "The methods agree on the sign. They span 0.17 eV, or 12% of their mean size.", "change_in_the_relaxed_work_percent": {"r2SCAN": -9.1, "PBEsol": -9.3, "RPBE": -9.9, "r2SCAN+rVV10": -8.5}, "change_in_the_rigid_work_eV_per_guest": {"r2SCAN": -1.13, "PBEsol": -1.17, "RPBE": -1.05, "r2SCAN+rVV10": -1.18}, "change_in_the_peak_traction_percent": {"r2SCAN": -6.9, "PBEsol": -6.5, "RPBE": -6.5, "r2SCAN+rVV10": -6.8}, "agreement_on_the_traction's_change": "The methods agree on the sign. They span 0.4 percentage points, or 6% of their mean size.", "relaxed_work_of_separation_J_per_m2": {"with_guests": {"r2SCAN": 4.43, "PBEsol": 4.59, "RPBE": 3.71, "r2SCAN+rVV10": 4.97}, "clean": {"r2SCAN": 4.87, "PBEsol": 5.06, "RPBE": 4.12, "r2SCAN+rVV10": 5.44}}, "peak_traction_GPa": {"with_guests": {"r2SCAN": 32.9, "PBEsol": 32.6, "RPBE": 28.1, "r2SCAN+rVV10": 34.1}, "clean": {"r2SCAN": 35.3, "PBEsol": 34.9, "RPBE": 30.1, "r2SCAN+rVV10": 36.6}}, "cut": {"bonds_broken_in_the_cell": "16 Ru–Al of 2.58 Å, 8 Ru–Ru of 2.98 Å, 8 Al–Al of 2.98 Å", "outermost_atoms": "4 Ru + 4 Al on both faces", "gap_between_its_atomic_planes_ang": 2.11}, "perfect_crystal_r2SCAN": {"space_group": "Pm-3m (221)", "conventional_cell_to_which_the_indices_refer": {"a_ang": 2.981}, "atoms": [{"element": "Ru", "neighbours_ang": "8 Al at 2.582, 6 Ru at 2.981", "bader_charge_e": -2.05}, {"element": "Al", "neighbours_ang": "8 Ru at 2.582, 6 Al at 2.981", "bader_charge_e": 2.05}]}, "guest_in_the_crystal_r2SCAN": {"distance_from_the_cut's_middle_ang": 1.05, "neighbours_ang": "4 Al at 2.725, 4 Al at 2.741, 2 Ru at 2.792, 4 Ru at 2.865", "bader_charge_e": -0.78, "expansion_along_the_normal_ang": 0.02, "starts_on_the_coarser_mesh": [{"start": "one of the search's", "ended": "as the one given"}], "structure": {"cell_ang": [[5.962, -4.216, 0.0], [5.962, 4.216, 0.0], [0.0, -2.108, 14.778]], "atoms_ang": ["Ru 0.000 2.032 0.961", "Al -1.556 0.000 1.181", "Ru 0.000 4.213 3.139", "Al -1.478 2.104 3.141", "Ru 0.000 6.325 5.261", "Al -1.465 4.218 5.296", "Ru 0.000 8.430 7.405", "Al -1.482 6.324 7.368", "Ru 0.000 10.542 9.528", "Al -1.477 8.429 9.523", "Ru 0.000 12.723 11.705", "Al -1.494 10.540 11.620", "Al -1.572 12.509 13.723", "Ru 2.982 2.108 1.058", "Al 1.556 0.000 1.181", "Ru 2.953 4.216 3.219", "Al 1.478 2.104 3.141", "Ru 2.984 6.323 5.267", "Al 1.465 4.218 5.296", "Ru 2.984 8.432 7.400", "Al 1.482 6.324 7.368", "Ru 2.953 10.539 9.448", "Al 1.477 8.429 9.523", "Ru 2.982 12.647 11.609", "Al 1.494 10.540 11.620", "Ru 2.792 14.755 13.722", "Al 1.572 12.509 13.723", "Ru 5.962 2.183 0.966", "Al 4.468 -0.001 1.047", "Ru 5.962 4.215 3.180", "Al 4.484 2.110 3.144", "Ru 5.962 6.326 5.257", "Al 4.480 4.215 5.298", "Ru 5.962 8.430 7.410", "Al 4.497 6.321 7.371", "Ru 5.962 10.540 9.486", "Al 4.484 8.435 9.526", "Ru 5.962 12.572 11.701", "Al 4.406 10.539 11.486", "Ru 5.962 14.755 13.722", "Al 4.390 12.785 13.721", "Ru 8.942 2.108 1.058", "Al 7.456 -0.001 1.047", "Ru 8.971 4.216 3.219", "Al 7.439 2.110 3.144", "Ru 8.940 6.323 5.267", "Al 7.444 4.215 5.298", "Ru 8.940 8.432 7.400", "Al 7.427 6.321 7.371", "Ru 8.971 10.539 9.448", "Al 7.440 8.435 9.526", "Ru 8.942 12.647 11.609", "Al 7.518 10.539 11.486", "Ru 9.132 14.755 13.722", "Al 7.534 12.785 13.721", "Si 0.000 14.755 13.722"]}}, "guest_on_a_face_r2SCAN": {"face": "upper", "height_over_the_host's_outermost_atom_ang": -0.12, "neighbours_ang": "2 Al at 2.627, 2 Ru at 2.709, 4 Al at 2.745, 2 Ru at 2.831", "bader_charge_e": -0.78, "moment_muB": 0.0, "work_function_eV": {"upper_face": 4.71, "lower_face": 4.79}, "moment_muB_per_cell": 1.67, "starts_on_the_coarser_mesh": [{"start": "one of the search's", "ended": "as the one given"}], "structure": {"cell_ang": [[5.962, -4.216, 0.0], [5.962, 4.216, 0.0], [0.0, 0.0, 25.1]], "atoms_ang": ["Ru 0.001 2.107 6.249", "Al -1.492 0.000 6.297", "Ru 0.001 4.214 8.371", "Al -1.489 2.107 8.350", "Ru 0.001 6.323 10.458", "Al -1.487 4.218 10.469", "Ru 0.001 8.431 12.574", "Al -1.490 6.323 12.574", "Ru 0.001 10.539 14.708", "Al -1.481 8.428 14.698", "Ru 0.001 12.707 16.854", "Al -1.498 10.539 16.836", "Al -1.556 12.495 18.879", "Ru 2.983 2.107 6.254", "Al 1.493 0.000 6.297", "Ru 2.982 4.215 8.376", "Al 1.490 2.107 8.350", "Ru 2.985 6.323 10.456", "Al 1.488 4.218 10.469", "Ru 2.982 8.431 12.574", "Al 1.491 6.323 12.574", "Ru 2.957 10.539 14.663", "Al 1.482 8.428 14.698", "Ru 2.982 12.647 16.782", "Al 1.499 10.539 16.836", "Ru 2.707 14.755 18.928", "Al 1.558 12.495 18.879", "Ru 5.962 2.107 6.248", "Al 4.470 -0.001 6.297", "Ru 5.962 4.216 8.371", "Al 4.475 2.107 8.353", "Ru 5.962 6.323 10.454", "Al 4.475 4.212 10.469", "Ru 5.962 8.431 12.574", "Al 4.472 6.323 12.574", "Ru 5.962 10.539 14.669", "Al 4.481 8.434 14.698", "Ru 5.962 12.586 16.854", "Al 4.419 10.539 16.683", "Ru 5.962 14.755 18.920", "Al 4.406 12.799 18.879", "Ru 8.942 2.107 6.254", "Al 7.455 -0.001 6.297", "Ru 8.943 4.215 8.376", "Al 7.450 2.107 8.353", "Ru 8.940 6.323 10.456", "Al 7.450 4.212 10.469", "Ru 8.943 8.431 12.574", "Al 7.453 6.323 12.574", "Ru 8.968 10.539 14.663", "Al 7.444 8.434 14.698", "Ru 8.943 12.647 16.782", "Al 7.506 10.539 16.683", "Ru 9.218 14.755 18.928", "Al 7.519 12.799 18.879", "Si 0.001 14.755 18.809"]}}, "clean_slab_r2SCAN": {"work_function_eV": 4.8, "moment_muB_per_cell": 2.61, "largest_move_from_the_crystal's_sites_ang": 0.04}, "rigid_opening_with_guests_r2SCAN": {"columns": ["opening_ang", "energy_J_per_m2", "traction_GPa", "largest_moment_muB"], "rows": ["0 | 0.0 | -0.05 | –", "0.25 | 0.364 | 25.4 | –", "0.45 | 0.954 | 32.4 | –", "0.54 | 1.248 | 32.9 | 0.17", "0.65 | 1.606 | 32.2 | 0.25", "0.9 | 2.354 | 27.3 | 0.35", "1.4 | 3.402 | 15.3 | 0.43", "2.2 | 4.158 | 5.28 | 0.43", "apart | 4.515 | – | 0.41"]}, "rigid_opening_clean_r2SCAN": {"columns": ["opening_ang", "energy_J_per_m2", "traction_GPa", "largest_moment_muB"], "rows": ["0 | 0.0 | 0.04 | –", "0.25 | 0.389 | 27.1 | –", "0.45 | 1.019 | 34.6 | –", "0.53 | 1.299 | 35.3 | –", "0.65 | 1.712 | 34.2 | 0.27", "0.9 | 2.511 | 29.4 | 0.34", "1.4 | 3.653 | 16.9 | 0.35", "2.2 | 4.492 | 5.88 | 0.33", "apart | 4.876 | – | 0.32"]}, "notes_on_the_results": {"doubts": ["From either of two starts, a single point for PBEsol's value kept under half the moments of the state that it repeats, so it may be another magnetic state's.", "From either of two starts, a single point for RPBE's value kept under half the moments of the state that it repeats, so it may be another magnetic state's.", "r²SCAN gave the host's atoms at the faces moments of up to 0.41 μB, though the crystal isn't a magnet. It tends to overstate metals' magnetism."]}, "run_times": ["r²SCAN relaxation of the crystal, in VASP (2 atoms): 242 s on 16 vCPUs (AMD EPYC).", "a search of cuts and their faces on the learned potential PET-MAD (14 atoms): 96 s on 16 vCPUs (AMD EPYC).", "r²SCAN relaxation of a slab, in VASP, 2 runs (14 atoms): 678 to 755 s each on 16 vCPUs (AMD EPYC, Intel Xeon).", "r²SCAN relaxation of a slab, from a shake, in VASP (14 atoms): 1,520 s on 16 vCPUs (AMD EPYC).", "a search of faces in a wider cell on the learned potential PET-MAD (56 atoms): 302 s on 16 vCPUs (AMD EPYC).", "r²SCAN relaxation of a slab, in VASP, 2 runs (56 atoms): 4,438 to 6,363 s each on 32 vCPUs (AMD EPYC, Intel Xeon).", "r²SCAN relaxation of a slab, from a shake, in VASP (56 atoms): 13,866 s on 32 vCPUs (AMD EPYC).", "a search of a guest's sites on the learned potential PET-MAD (56 atoms): 86 s on 16 vCPUs (AMD EPYC).", "r²SCAN single point of the closed cell, in VASP, 3 runs (56 atoms): 1,090 to 2,026 s each on 32 vCPUs (AMD EPYC, Intel Xeon).", "r²SCAN single point of a slab, in VASP, 6 runs (56 atoms): 4,129 to 11,036 s each on 32 vCPUs (AMD EPYC, Intel Xeon).", "r²SCAN single point of a partly opened cut, in VASP, 14 runs (56 atoms): 1,624 to 9,627 s each on 32 vCPUs (AMD EPYC, Intel Xeon).", "PBEsol relaxation of the crystal, in VASP (2 atoms): 28 s on 16 vCPUs (AMD EPYC).", "PBEsol single point of the closed cell, in VASP, 2 runs (56 atoms): 920 to 1,139 s each on 32 vCPUs (AMD EPYC).", "PBEsol single point of a slab, in VASP, 8 runs (56 atoms): 2,849 to 5,931 s each on 32 vCPUs (AMD EPYC, Intel Xeon).", "PBEsol single point of a partly opened cut, in VASP, 3 runs (56 atoms): 1,486 to 4,239 s each on 32 vCPUs (AMD EPYC, Intel Xeon).", "RPBE relaxation of the crystal, in VASP (2 atoms): 31 s on 16 vCPUs (AMD EPYC).", "RPBE single point of the closed cell, in VASP, 2 runs (56 atoms): 760 to 1,325 s each on 32 vCPUs (Intel Xeon).", "RPBE single point of a slab, in VASP, 8 runs (56 atoms): 3,587 to 8,494 s each on 32 vCPUs (AMD EPYC, Intel Xeon).", "RPBE single point of a partly opened cut, in VASP, 3 runs (56 atoms): 1,496 to 5,735 s each on 32 vCPUs (AMD EPYC).", "r²SCAN+rVV10 single point of the closed cell, in VASP, 2 runs (56 atoms): 1,449 to 1,974 s each on 32 vCPUs (Intel Xeon).", "r²SCAN+rVV10 single point of a slab, in VASP, 6 runs (56 atoms): 3,779 to 9,325 s each on 32 vCPUs (AMD EPYC, Intel Xeon).", "r²SCAN+rVV10 single point of a partly opened cut, in VASP, 2 runs (56 atoms): 1,692 to 5,241 s each on 32 vCPUs (AMD EPYC, Intel Xeon).", "r²SCAN relaxation of the crystal with its guest, in VASP (56 atoms): 2,577 s on 32 vCPUs (AMD EPYC)."]}